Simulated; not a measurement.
{"film": "amorphous In–Ga–Zn oxide (In:Ga:Zn = 2:1:3)", "defect": "an added N₂ molecule", "series": "N₂ molecules in amorphous In–Ga–Zn oxide (In:Ga:Zn = 2:1:3), from site to site", "method": "Plane-wave PAW DFT in our DFT code, at the one k-point (¼, ¼, ¼) and at the film's own fixed lattice. r²SCAN found the structures, with the middle of a smooth cutoff at 330 eV in the searches and then at 540 eV. HSE06, DD-PBE0 and HISS are single points at those structures, at 510 eV. DD-PBE0 has 1/ε∞ = 0.26 of exact exchange, by the film's calculated ε∞, and HISS is a double range-separated hybrid. An even number of electrons was relaxed without spin, and then tested for a lower magnetic state in r²SCAN, but not in the hybrids. \"HSE06, relaxed\" is no single point, but has each structure converged again in HSE06. At each charge DFT relaxed starting structures about the site. Where a first round of those gave a form of the wanted sort, with an even number of electrons, a learned potential proposed more. The lowest form of that sort was taken, which needn't be the lowest in the cell. Where hops were searched, it then settled, step by step, into any lower minimum that it reaches with its charge kept, either over less than 0.2 eV or, if that minimum is no hop away, by a way no higher than its lowest hop. The film wasn't annealed about it. Only whole, neutral N₂ was searched. The first starts lay within about 3.5 Å of the chosen O, and were followed wherever they relaxed to. No dispersion correction was added, which would lower a molecule's energy in the film. Its turning and rattling are treated as harmonic vibrations, which is crude in a wide void. A formation energy counts from the free molecule at rest. The edges are from a 2×2×2 mesh through Γ. Electrons that spread over more than a quarter of the atoms are the band's, and give no value. Atoms' charges and spins, lengths and harmonic wavenumbers are r²SCAN's, the last with all but the defect's own atoms held. A free energy adds the ideal gases, those atoms' modes and an O₂'s spin states, less the chosen O's three modes for each O of the film that those atoms include or replace, and no other change in the film's vibrations or edges. To see whether the glass itself had relaxed, each of r²SCAN's forms was undone and relaxed, which can miss a gain. A form one hop away wasn't, and may include one. It's the end of a hop that was recorded, and others may end lower. In, Ga and Zn count as bonded to O, F or N within 2.65, 2.35 and 2.5 Å, and to Cl within 0.35 more. Two anions are bonded within 2.1 Å, or 2.3 with Cl. A metal's count of O leaves out an added O₂. Its bond to O is broken or made if it passes that length by 0.15 Å on both sides. Coordinates are in Å from the middle of the defect's anions, or from the O that has most of a lone hole, as are a form's distances to the chosen site and to other forms. The film's change leaves out any atom that is added or taken out, with its bonds.", "film's_making": "The film is modelled by 7 cubic, periodic and stoichiometric cells of 162 atoms, with no surface and no hydrogen of their own. A learned potential cooled each from a melt, at 10 K/ps from 1,900 to 700 K, at no pressure. 3 more of this film's cells were dropped for beginning to crystallise. r²SCAN relaxed the cells to zero pressure, though a cube keeps a shear stress of about 1 GPa, and aged them: it put a vacancy (neutral, and +2) or a proton at each O, or a hydride beside each metal atom, relaxed, undid that and relaxed again, and kept any form that was over 0.04 eV lower with no O–O or metal–metal bond. A wider search can still find lower ones. A sputtered or ALD film isn't made so, and its structure may differ.", "known_errors": "At 30 sites of ten such defects in three compositions, r²SCAN's search was repeated with up to twice the starts and other random shakes. Of their 55 forms, 51 kept their energy within 0.05 eV. The other four differed by 0.3 to 0.5 eV (20 to 35% of r²SCAN's mean gap), two each way, so a search can miss a lower form. In cells four times as large, relaxed again in r²SCAN at the lower cutoff and with no new search, 55 formation energies moved by 0.13 eV, and 39 levels by 0.12 (root mean squares; both about 9% of that gap). Those of charged added O, of two holes and of two trapped electrons moved by up to 0.5. At the same structures, 16 r²SCAN levels differed in VASP by 0.04 eV, and 47 formation energies by 0.08 (root mean squares; 3 and 6% of that gap).", "lab_check": "No energy or level of this defect in an amorphous film was compared with a measurement, so those and their trends with composition are unchecked.", "cell": {"atoms": "In24 Ga12 Zn36 O90", "side_Å": 12.63, "film's_density_g/cm³": 6.06}, "site": "cell 2, site 135, an O that was chosen beside its cell's widest void", "cell's_gap_eV": {"r²SCAN": 1.14, "HSE06": 2.24, "DD-PBE0": 3.03, "HISS": 3.15, "HSE06, relaxed": 2.3}, "charges": [{"charge": "0", "starting_structures": "27", "it_is": "an N₂ molecule", "bonds": ["N–N at 1.100 Å"], "its_anions": [{"atom": "N", "its_metals_(and_how_many_O_each_has)": "Zn at 2.48 Å (4 O)", "Bader_charge_e": -0.11}, {"atom": "N", "its_metals_(and_how_many_O_each_has)": "Zn at 2.41 Å (4 O)", "Bader_charge_e": -0.02}], "from_the_chosen_site_Å": 2.1, "film's_change": {"furthest_move": "In by 0.88 Å", "move_over_0.5_Å": "1 In and 1 O", "bonds_broken": "1 In–O", "bonds_made": "1 In–O and 1 Ga–O"}, "atoms_within_3.5_Å_xyz": "N -0.54 0.12 0.01; N 0.54 -0.12 -0.01; Zn 1.31 1.81 1.22; O -1.51 -1.83 -1.32; O -0.46 2.52 1.35; Zn -2.09 1.65 1.18; O 1.61 0.08 2.44; In -1.12 -0.41 -2.71; O -0.59 1.57 -2.48; In -0.91 -2.83 0.61; O -0.94 -1.56 2.53; O 2.12 -0.68 -2.18; O 1.13 -2.96 0.54; O 2.87 1.64 0.10; Zn -0.04 0.07 3.41", "its_own_atoms'_wavenumbers_cm⁻¹": [2313, 296, 258, 189, 148, 88], "formation_energy_eV": {"r²SCAN": 1.07, "HSE06": 1.47, "DD-PBE0": 1.45, "HISS": 1.35, "HSE06, relaxed": 1.46}, "to_add_for_a_free_energy_eV": {"against": "1 bar of N₂"}}], "note_on_the_runs": "A run of rough relaxations has up to four, with the time of all and the steps of the longest.", "run_times": ["rough r²SCAN relaxations of a search, in our DFT code, 8 runs (162 to 164 atoms): 177 to 884 s each on 4 vCPUs (AMD EPYC, Intel Xeon).", "relaxations with a learned potential, and not DFT (164 atoms): 9 s on one shared H100.", "r²SCAN relaxation and single point, in our DFT code, 2 runs (162 to 164 atoms): 212 to 312 s each on 8 vCPUs (AMD EPYC).", "single points in HSE06, DD-PBE0, HISS, with the search for lower states, in our DFT code (164 atoms): 48 s on one H100.", "HSE06 relaxation and single point, in our DFT code (164 atoms): 31 s on one H100.", "r²SCAN force constants by finite differences, in our DFT code, 2 runs (162 to 164 atoms): 191 to 566 s each on 8 vCPUs (AMD EPYC).", "the molecule N₂ in each method, with its modes, in our DFT code (2 atoms): 130 s on 8 vCPUs (AMD EPYC).", "rough r²SCAN relaxations of a search, in our DFT code (162 atoms): 32 s on 8 vCPUs (AMD EPYC).", "single points in HSE06, DD-PBE0, HISS, with the search for lower states, in our DFT code (162 atoms): 574 s on 16 vCPUs (AMD EPYC).", "HSE06 relaxation and single point, in our DFT code (162 atoms): 355 s on 16 vCPUs (AMD EPYC).", "single points in r²SCAN, HSE06, DD-PBE0, HISS, with the search for lower states, in our DFT code (162 atoms): 3,157 s on 32 vCPUs (Intel Xeon).", "single points in HSE06, with the search for lower states, in our DFT code (162 atoms): 38 s on one H100."]}